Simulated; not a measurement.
{"material": "perovskite CaTiO₃ with 2 Sn for Ti in 8 formula units, with its cations in a quasi-random order, stress-free", "wanted": "its energy against competing phases", "series": ["perovskite ATiO₃ with 2 Sn for Ti in 8 formula units, with its cations in a quasi-random order, stress-free: A changes", "perovskite CaTiO₃ with 2 M for Ti in 8 formula units, with its cations in a quasi-random order, stress-free: M changes", "perovskite CaTiO₃ with n times 1 Sn for Ti, with its cations in a quasi-random order, stress-free: the share changes"], "method": "Plane-wave PAW DFT in VASP 6.6.1 (a patched build, r10), at 0 K and without spin, in a neutral periodic cell, Ca₈Ti₆Sn₂O₂₄. It has a cutoff of 600 eV, mostly the GW potentials, a correction for Pulay stress, and 8 k-points, moved a quarter of a step off Γ. Its cations' order is the one in that cell whose pair correlations are nearest to a random alloy's. The learned potential PET-MAD searched for distortions from 34 shaken starts, and PBEsol relaxed its lowest 2 minima and went on from the lowest. As the cell repeats, its added Sn atoms form endless rows of sites under 4 Å apart. Each functional relaxed the atoms and the lattice itself, and went on downhill wherever a vibration at Γ was unstable, alone or with a strain, whose stiffness was taken from the learned potential. So only distortions with this cell's period were tried. PBEsol then relaxed the cell again from forms in which some or all of its oppositely polarised chains of octahedra were made parallel. None ended in another form of this phase that was clearly lower. Each other phase has its own search and relaxations, in a cell and on a k-mesh of its own. HSE06's energies are for the r²SCAN+rVV10 structures, as PBEsol's on a fine k-mesh plus the hybrid's change from it on a coarse one.", "definitions": "A formula unit is that of the undoped host, CaTiO₃, with its share of any added or missing atoms. Energies have no zero-point or thermal part, and no surfaces. A cell's framework is the bonds of the cations on Ti's sites, up to 1.3 times each one's mean length. The cell counts as its phase while it keeps most of the ideal framework's bonds, gains few others, and keeps roughly its shape, so it may be tilted, distorted, or rebuilt around a dopant. Coordinations are Hoppe's effective ones. Other compounds of these elements, which weren't tried, may lie lower.", "known_errors": ["These energies have no check against measurements for such oxides.", "In four cases, finer k-meshes moved these energies by up to 1.5 meV per formula unit (6% of that difference), and HSE06's by up to 4 meV (1% of that one).", "A doped cell is one arrangement, and not an average over them. So the arrangement, and the cell's shape, can decide the sign of a change, and of a trend with the share.", "The learned potential slightly favours polar forms. Of the first 135 cells that were searched again from another seed, two ended lower, by 1 and 4 meV per formula unit. "], "a_formula_unit_could_split_into": {"perovskite CaTiO₃": 0.75, "perovskite CaSnO₃": 0.25}, "its energy over the compounds into which it could split, in meV per formula unit": {"r²SCAN+rVV10": 33.5, "PBEsol": 34.2, "LDA": 34.7, "HSE06": 33.1, "methods_agree_on_the_sign": "yes"}, "each_phase_in_r²SCAN+rVV10": {"perovskite": {"space_group": "P2_1", "a_b_c_A": [3.852, 3.844, 3.838], "volume_per_formula_unit_A3": 56.82, "mean_bond_A_and_coordination": {"Ca": [2.453, 7.4], "Sn": [2.039, 6.0], "Ti": [1.958, 5.9]}, "framework's_bonds": {"ideal": 48, "lost": 0, "new": 0}, "largest_shift_from_an_ideal_site_A": 0.63, "HSE06_gap_eV": 4.09}, "perovskite CaTiO₃": {"space_group": "Pnma", "a_b_c_A": [3.813, 3.813, 3.802], "volume_per_formula_unit_A3": 55.25, "mean_bond_A_and_coordination": {"Ca": [2.462, 7.7], "Ti": [1.953, 6.0]}, "framework's_bonds": {"ideal": 24, "lost": 0, "new": 0}, "largest_shift_from_an_ideal_site_A": 0.44, "HSE06_gap_eV": 3.97}, "perovskite CaSnO₃": {"space_group": "Pnma", "a_b_c_A": [3.949, 3.949, 3.936], "volume_per_formula_unit_A3": 61.37, "mean_bond_A_and_coordination": {"Ca": [2.429, 6.5], "Sn": [2.062, 6.0]}, "framework's_bonds": {"ideal": 24, "lost": 0, "new": 0}, "largest_shift_from_an_ideal_site_A": 0.62, "HSE06_gap_eV": 4.28}}, "run_times": ["a search with the learned potential PET-MAD, 3 runs (20 to 40 atoms): 67 to 193 s each on 16 vCPUs (AMD EPYC).", "PBEsol relaxation in VASP, 12 runs (40 atoms): 310 to 1,382 s each on 32 vCPUs (AMD EPYC, Intel Xeon).", "PBEsol forces on displaced atoms in VASP, 7 runs (40 atoms): 1,474 to 2,479 s each on 32 vCPUs (AMD EPYC).", "r²SCAN+rVV10 relaxation in VASP (40 atoms): 1,067 s on 32 vCPUs (AMD EPYC).", "PBEsol permittivity and Born charges by perturbation theory in VASP, 2 runs (40 atoms): 1,491 to 1,979 s each on 32 vCPUs (AMD EPYC, Intel Xeon).", "r²SCAN+rVV10 forces on displaced atoms in VASP, 4 runs (40 atoms): 874 to 1,312 s each on 32 vCPUs (AMD EPYC, Intel Xeon).", "r²SCAN+rVV10 relaxation under constant forces in VASP, 2 runs (40 atoms): 1,290 to 1,800 s each on 32 vCPUs (AMD EPYC).", "PBEsol relaxation under constant forces in VASP (40 atoms): 768 s on 32 vCPUs (AMD EPYC).", "LDA relaxation in VASP (40 atoms): 945 s on 32 vCPUs (AMD EPYC).", "LDA forces on displaced atoms in VASP, 4 runs (40 atoms): 966 to 1,439 s each on 32 vCPUs (AMD EPYC, Intel Xeon).", "LDA permittivity and Born charges by perturbation theory in VASP (40 atoms): 4,511 s on 32 vCPUs (AMD EPYC).", "LDA relaxation under constant forces in VASP (40 atoms): 551 s on 32 vCPUs (Intel Xeon).", "r²SCAN+rVV10 levels on a fine mesh in VASP (40 atoms): 1,024 s on 32 vCPUs (AMD EPYC).", "PBEsol levels on a fine mesh in VASP, 2 runs (40 atoms): 380 to 549 s each on 32 vCPUs (AMD EPYC, Intel Xeon).", "LDA levels on a fine mesh in VASP (40 atoms): 571 s on 32 vCPUs (AMD EPYC).", "HSE06 single point in VASP, 3 runs (20 to 40 atoms): 344 to 845 s each on 32 vCPUs (AMD EPYC, Intel Xeon).", "dielectric-dependent hybrid single point in VASP (40 atoms): 929 s on 32 vCPUs (AMD EPYC).", "PBEsol relaxation in VASP, 4 runs (20 atoms): 103 to 178 s each on 16 vCPUs (AMD EPYC, Intel Xeon).", "PBEsol forces on displaced atoms in VASP, 4 runs (20 atoms): 582 to 704 s each on 16 vCPUs (AMD EPYC, Intel Xeon).", "r²SCAN+rVV10 relaxation in VASP, 2 runs (20 atoms): 630 to 691 s each on 16 vCPUs (AMD EPYC).", "PBEsol permittivity and Born charges by perturbation theory in VASP, 2 runs (20 atoms): 832 to 872 s each on 16 vCPUs (AMD EPYC).", "r²SCAN+rVV10 forces on displaced atoms in VASP, 5 runs (20 atoms): 498 to 1,066 s each on 16 vCPUs (AMD EPYC, Intel Xeon).", "LDA relaxation in VASP, 2 runs (20 atoms): 141 to 183 s each on 16 vCPUs (AMD EPYC, Intel Xeon).", "LDA forces on displaced atoms in VASP, 3 runs (20 atoms): 151 to 623 s each on 16 vCPUs (AMD EPYC).", "PBEsol levels on a fine mesh in VASP, 2 runs (20 atoms): 107 to 136 s each on 16 vCPUs (Intel Xeon)."]}